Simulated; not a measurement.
{"material": "Pnma SrSnO₃(010) on Fm-3m MgO(100)", "family": "junctions of semiconductors and insulators", "design": {"substrate": "MgO", "film": "SrSnO3", "fit": 1}, "method": "One abrupt interface between two stoichiometric slabs in vacuum, at 0 K, with the film strained to the substrate. Indices are on the axes of each space group's standard setting. Each crystal was relaxed beforehand in r²SCAN+rVV10 in VASP. The learned potential PET-MAD ranked its faces and endings, and with D3 chose the arrangement, and but for magnetic metals and some other magnets set the film's thinning and inner displacements and each slab's far face, which DFT holds as they are. r²SCAN+rVV10 in our DFT code (PAW, 480 eV, dipole correction) relaxed up to 6 Å on each side of the interface, and the same atoms of each slab alone, for up to three pairs of endings. The values are those of the pair with the highest work of separation less the cost of its two cuts, which is the potential's less what the bare slabs gain in DFT. Band edges are those of the unstrained bulk crystals in HSE06, plus any spin–orbit shift from r²SCAN in VASP, lined up by the atoms' potentials in each slab's middle, and followed to the interface along any field there.", "check_against_measurements": {"summary": "The valence offsets were compared with published measurements on 103 pairs, whatever face was measured, and the conduction offsets on 40, many of them derived from measured gaps. They were 0.91 and 0.93 eV off (root mean square). Half of the valence offsets were within 0.38 eV, but 19 missed by over 1 eV, and the worst by 3.9 eV. Sorted afterwards, those with a face that is said to be made neutral by a partly filled plane, or with a warning of a field, did no better than predicting no change, and those with a gap of over 6 eV were about 1.2 eV off. The work and the dipole are unchecked. About a fifth of the library was added after this comparison: most of its magnets, ordered alloys and semimetals, every crystal of over 24 atoms, and those with Pr, Nd or a noble gas.", "properties": {"valence offset": {"bar": "missed, with a mean error in a change of 0.92 eV, against a bar of 0.35 and 1.76 for predicting no change", "least_change_taken_as_resolved": "0.95 eV"}, "conduction offset": {"bar": "missed, with a mean error in a change of 0.70 eV, against a bar of 0.35 and 1.42 for predicting no change", "least_change_taken_as_resolved": "0.95 eV"}}}, "known_limit": "Our DFT code often warns that a k-mesh, which is shifted off Γ, lacks the crystal's symmetry. For 107 bulk crystals with that warning, the HSE06 gaps were within 0.1 eV of VASP's. Its effect on the slabs is untested.", "warnings": ["Nothing tests how far the two crystals would react in time, or whether this interface could be grown. Other faces, endings or oxygen contents can give very different values."], "caution": "Some of these results are doubtful; see the notes after them.", "substrate": {"formula": "MgO", "space_group": "Fm-3m", "lattice_lengths_A": [4.185, 4.185, 4.185], "face": "(100)", "cells_in_the_ending": 1, "outer_planes_before_relaxing": "MgO, MgO at 2.1 Å", "on_the_relaxed_bare_face": "each element's outermost atom lies at a depth of 0.0 Å for O and 0.0 Å for Mg", "hse06_gap_eV": 6.69, "r2scan_rvv10_gap_without_spin_orbit_coupling_eV": 5.78, "spin_orbit_coupling_included": false, "bare_ionisation_energy_eV": 6.3, "bare_electron_affinity_eV": -0.39}, "film": {"formula": "SrSnO3", "space_group": "Pnma", "lattice_lengths_A": [5.719, 8.081, 5.718], "face": "(010)", "cells_in_the_ending": 1, "outer_planes_before_relaxing": "Sn₂O₂, O₂ at 0.6 Å, Sr₂O₂ at 2.3 Å", "on_the_relaxed_bare_face": "each element's outermost atom lies at a depth of 0.0 Å for O, 0.2 Å for Sn and 2.0 Å for Sr", "note": "The lattice lengths are the unstrained crystal's, and the bare levels the strained film's.", "hse06_gap_eV": 3.57, "r2scan_rvv10_gap_without_spin_orbit_coupling_eV": 2.65, "spin_orbit_coupling_included": true, "bare_ionisation_energy_eV": 7.11, "bare_electron_affinity_eV": 3.54}, "fit": "1 cell of SrSnO₃(010) on 4 of MgO(100), with [100] along [011], in 35.0 Å² and 122 atoms; the film is strained by +3.5% and +3.5% in the plane and −2.1% along its normal", "values": {"valence_offset_eV": -0.18, "conduction_offset_eV": -3.3, "work_of_separation_J_per_m2": 2.36, "shortest_distance_across_A": 2.07, "interface_dipole_eV": 0.64, "alignment": "staggered (type II), with the lower conduction edge in SrSnO₃ and the higher valence edge in MgO"}, "standard_errors": {}, "definitions": {"valence_offset_eV": "The film's valence edge less the substrate's.", "conduction_offset_eV": "The film's conduction edge less the substrate's.", "work_of_separation_J_per_m2": "The energy to part the interface into two relaxed slabs, with the film still strained.", "shortest_distance_across_A": "The shortest distance between an atom of the substrate and one of the film.", "interface_dipole_eV": "How far joining raises the film's levels against the substrate's, from where a common vacuum level puts them."}, "search": ["the learned potential PET-MAD, with D3's dispersion, relaxed 32 placings of 2 pairs of endings, and has a work of separation of 2.61 J/m² for this one", "MgO ends, before relaxing and in one cell of its face, in MgO, MgO at 2.1 Å", "SrSnO₃ ends, before relaxing and in one cell of its face, in Sn₂O₂, O₂ at 0.6 Å, Sr₂O₂ at 2.3 Å"], "other_endings": [], "bonding": "shortest distance across 2.07 Å (O–Mg, the film's atom first); contacts within 1.17 times their covalent radii and 0.7 Å of both atoms' shortest: O–Mg 11.4 per nm² at 2.07–2.25 Å, Sn–O 5.7 per nm² at 2.11 Å", "structure": {"cell_A": [[5.918, 0.0, 0.0], [0.0, 5.918, 0.0], [0.0, 0.0, 50.4]], "symbols": "Mg O Mg O Mg O Mg O Mg O Mg O Mg O Mg O Mg O Mg O Mg O Mg O Mg O Mg O Mg O Mg O Mg O Mg O Mg O Mg O Mg O Mg O Mg O Mg O Mg O Mg O Mg O Mg O Mg O Mg O Mg O Mg O Mg O Mg O Mg O Mg O Sr Sr O O O O Sn Sn O O Sr Sr O O O O Sn Sn O O Sr Sr O O O O Sn Sn O O Sr Sr O O O O Sn Sn O O Sr Sr O O O O Sn Sn O O", "substrate_atoms": 72, "positions_from_the_learned_potential_A": [[5.92, 5.92, 6.83], [1.48, 1.48, 6.81], [1.48, 1.48, 8.91], [5.92, 5.92, 8.93], [2.96, 2.96, 11.01], [1.48, 1.48, 11.03], [1.48, 1.48, 13.11], [0.0, 2.96, 13.11], [0.0, 0.0, 15.2], [1.48, 1.48, 15.2], [1.48, 1.48, 17.29], [2.96, 0.0, 17.29], [0.0, 5.92, 19.4], [1.48, 1.48, 19.37], [1.48, 1.47, 21.48], [0.0, 5.92, 21.46], [0.0, 0.0, 23.65], [1.48, 1.46, 23.69], [5.92, 2.96, 6.83], [1.48, 4.44, 6.81], [1.48, 4.44, 8.91], [5.92, 2.96, 8.93], [2.96, 5.92, 11.01], [1.48, 4.44, 11.03], [1.48, 4.44, 13.11], [0.0, 5.92, 13.11], [0.0, 2.96, 15.2], [1.48, 4.44, 15.2], [1.48, 4.44, 17.29], [2.96, 2.96, 17.29], [0.0, 2.96, 19.4], [1.48, 4.44, 19.36], [1.48, 4.44, 21.49], [0.0, 2.96, 21.47], [0.0, 2.96, 23.62], [1.48, 4.45, 23.46], [2.96, 5.92, 6.83], [4.44, 1.48, 6.81], [4.44, 1.48, 8.91], [2.96, 5.92, 8.93], [5.92, 2.96, 11.01], [4.44, 1.48, 11.03], [4.44, 1.48, 13.11], [2.96, 2.96, 13.11], [2.96, 0.0, 15.2], [4.44, 1.48, 15.2], [4.44, 1.48, 17.29], [5.92, 0.0, 17.29], [2.96, 0.0, 19.4], [4.44, 1.48, 19.36], [4.44, 1.48, 21.49], [2.96, 0.0, 21.46], [2.96, 0.0, 23.65], [4.44, 1.47, 23.46], [2.96, 2.96, 6.83], [4.44, 4.44, 6.81], [4.44, 4.44, 8.91], [2.96, 2.96, 8.93], [5.92, 5.92, 11.01], [4.44, 4.44, 11.03], [4.44, 4.44, 13.11], [2.96, 5.92, 13.11], [2.96, 2.96, 15.2], [4.44, 4.44, 15.2], [4.44, 4.44, 17.29], [5.92, 2.96, 17.29], [2.96, 2.96, 19.4], [4.44, 4.44, 19.37], [4.44, 4.44, 21.48], [2.96, 2.96, 21.47], [2.96, 2.96, 23.62], [4.44, 4.46, 23.69], [4.22, 1.62, 43.36], [1.26, 4.31, 43.36], [1.64, 1.87, 43.59], [4.59, 4.06, 43.59], [5.72, 0.21, 41.88], [2.76, 5.72, 41.87], [1.48, 1.47, 41.63], [4.44, 4.46, 41.63], [3.16, 2.78, 41.3], [0.2, 3.15, 41.31], [4.63, 1.51, 39.6], [1.67, 4.42, 39.6], [1.37, 1.04, 39.64], [4.35, 4.89, 39.64], [0.18, 3.13, 37.95], [3.14, 2.8, 37.96], [4.46, 4.44, 37.67], [1.5, 1.48, 37.67], [2.81, 5.75, 37.39], [5.77, 0.17, 37.37], [4.29, 1.46, 35.69], [1.33, 4.47, 35.69], [1.61, 1.92, 35.69], [4.54, 4.0, 35.69], [5.77, 0.17, 34.01], [2.81, 5.75, 33.99], [1.5, 1.48, 33.71], [4.46, 4.44, 33.71], [3.14, 2.79, 33.41], [0.18, 3.13, 33.43], [4.63, 1.51, 31.73], [1.66, 4.41, 31.73], [1.38, 1.05, 31.73], [4.37, 4.89, 31.73], [0.19, 3.14, 29.98], [3.15, 2.79, 30.0], [4.47, 4.46, 29.77], [1.51, 1.46, 29.77], [2.82, 5.75, 29.44], [5.78, 0.17, 29.42], [4.34, 1.51, 27.74], [1.39, 4.42, 27.74], [1.59, 1.84, 27.79], [4.53, 4.08, 27.79], [0.01, 5.92, 25.83], [2.96, 0.0, 25.82], [1.47, 1.51, 25.84], [4.43, 4.41, 25.84], [2.96, 2.96, 25.66], [0.01, 2.96, 25.67]], "relaxed_positions_A": [[5.92, 5.92, 6.83], [1.48, 1.48, 6.81], [1.48, 1.48, 8.91], [5.92, 5.92, 8.93], [2.96, 2.96, 11.01], [1.48, 1.48, 11.03], [1.48, 1.48, 13.11], [0.0, 2.96, 13.11], [0.0, 0.0, 15.2], [1.48, 1.48, 15.2], [1.48, 1.48, 17.29], [2.96, 0.0, 17.29], [0.0, 5.92, 19.39], [1.48, 1.48, 19.39], [1.48, 1.48, 21.47], [0.0, 5.92, 21.5], [-0.0, 0.0, 23.66], [1.48, 1.46, 23.75], [5.92, 2.96, 6.83], [1.48, 4.44, 6.81], [1.48, 4.44, 8.91], [5.92, 2.96, 8.93], [2.96, 5.92, 11.01], [1.48, 4.44, 11.03], [1.48, 4.44, 13.11], [0.0, 5.92, 13.11], [0.0, 2.96, 15.2], [1.48, 4.44, 15.2], [1.48, 4.44, 17.29], [2.96, 2.96, 17.29], [0.0, 2.96, 19.39], [1.48, 4.44, 19.39], [1.48, 4.44, 21.51], [0.0, 2.96, 21.5], [-0.0, 2.96, 23.64], [1.48, 4.45, 23.5], [2.96, 5.92, 6.83], [4.44, 1.48, 6.81], [4.44, 1.48, 8.91], [2.96, 5.92, 8.93], [5.92, 2.96, 11.01], [4.44, 1.48, 11.03], [4.44, 1.48, 13.11], [2.96, 2.96, 13.11], [2.96, 0.0, 15.2], [4.44, 1.48, 15.2], [4.44, 1.48, 17.29], [5.92, 0.0, 17.29], [2.96, 0.0, 19.39], [4.44, 1.48, 19.39], [4.44, 1.48, 21.51], [2.96, 0.0, 21.5], [2.96, 0.0, 23.66], [4.44, 1.47, 23.5], [2.96, 2.96, 6.83], [4.44, 4.44, 6.81], [4.44, 4.44, 8.91], [2.96, 2.96, 8.93], [5.92, 5.92, 11.01], [4.44, 4.44, 11.03], [4.44, 4.44, 13.11], [2.96, 5.92, 13.11], [2.96, 2.96, 15.2], [4.44, 4.44, 15.2], [4.44, 4.44, 17.29], [5.92, 2.96, 17.29], [2.96, 2.96, 19.39], [4.44, 4.44, 19.39], [4.44, 4.44, 21.47], [2.96, 2.96, 21.5], [2.96, 2.96, 23.64], [4.44, 4.46, 23.75], [4.22, 1.62, 43.36], [1.26, 4.3, 43.36], [1.64, 1.86, 43.6], [4.59, 4.05, 43.6], [5.73, 0.21, 41.89], [2.77, 5.71, 41.88], [1.48, 1.47, 41.64], [4.44, 4.45, 41.64], [3.16, 2.77, 41.31], [0.2, 3.15, 41.32], [4.64, 1.51, 39.61], [1.68, 4.42, 39.61], [1.38, 1.03, 39.65], [4.35, 4.89, 39.65], [0.18, 3.13, 37.96], [3.14, 2.8, 37.97], [4.46, 4.44, 37.68], [1.5, 1.48, 37.67], [2.81, 5.75, 37.39], [5.78, 0.17, 37.38], [4.29, 1.46, 35.7], [1.34, 4.47, 35.7], [1.62, 1.92, 35.7], [4.54, 4.0, 35.7], [5.78, 0.17, 34.02], [2.81, 5.75, 34.0], [1.5, 1.48, 33.72], [4.46, 4.44, 33.72], [3.15, 2.79, 33.42], [0.18, 3.13, 33.44], [4.63, 1.51, 31.74], [1.66, 4.41, 31.74], [1.38, 1.04, 31.74], [4.37, 4.88, 31.74], [0.18, 3.12, 30.04], [3.14, 2.8, 30.05], [4.47, 4.46, 29.78], [1.51, 1.47, 29.78], [2.82, 5.75, 29.47], [5.78, 0.17, 29.45], [4.37, 1.5, 27.68], [1.41, 4.42, 27.69], [1.59, 1.85, 27.81], [4.52, 4.07, 27.81], [-0.0, 5.92, 25.9], [2.96, -0.0, 25.9], [1.47, 1.51, 25.86], [4.43, 4.41, 25.86], [2.96, 2.96, 25.71], [0.0, 2.96, 25.72]], "largest_force_eV_per_A": 0.07}, "notes_on_the_results": {"warnings": ["The slab of SrSnO₃ carries a field, by which its levels are put 0.17 eV lower at the interface than in its middle. The values are less sure for that.", "Alone, the slab of SrSnO₃ has states deep in its gap, as a face that isn't fully reconstructed does. Its bare levels, the dipole and the work may therefore be far from a real surface's, and so may the line-up where the crystals hardly bond."]}, "run_times": ["structure search with the learned potential PET-MAD and D3 (122 atoms): 214 s on 16 vCPUs (AMD EPYC).", "r²SCAN+rVV10 potentials and edges of a bulk crystal in our DFT code, 2 runs (2 to 20 atoms): 6 to 15 s each on 16 vCPUs (AMD EPYC, Intel Xeon).", "HSE06 band edges of a bulk crystal in our DFT code (2 atoms): 4 s on 16 vCPUs (AMD EPYC).", "HSE06 band edges of a bulk crystal in our DFT code (20 atoms): 12 s on 60 vCPUs (AMD EPYC).", "r²SCAN+rVV10 relaxation of a slab in our DFT code, 3 runs (50 to 122 atoms): 53 to 430 s each on 16 vCPUs (AMD EPYC).", "r²SCAN+rVV10 single point of a slab in our DFT code, 3 runs (50 to 122 atoms): 23 to 118 s each on 16 vCPUs (AMD EPYC, Intel Xeon)."]}